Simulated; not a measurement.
{"reaction": "WH2Cp2 + BCl3 → WHCp2Cl + BHCl2", "what": "Exchange of ligands in the gas: H on W changes places with Cl on the B of BCl3.", "abbreviations": {"Cp": "cyclopentadienyl, C5H5"}, "about": "One reaction of two uncharged molecules in the gas. The first is a precursor for atomic layer or chemical vapour deposition, a fragment of one or the product of its earlier exchanges, and the other a co-reactant, etchant, by-product or radical that it may meet. Such reactions run where doses overlap, and are only analogues of those on a surface. The reaction was listed by rule, so the same pair may react faster in another way, and its molecules may never have been made. Each is taken as a monomer, though some, such as BH3 and many of Al's, dimerise. Formulas show which atoms are joined, and no multiple bonds.", "method": {"program": "PySCF 2.15.1, in Gaussian basis sets with density fitting. Elements beyond Kr have scalar-relativistic core potentials, and lighter ones no relativity.", "search": "The learned potential OrbMol-v2 searched each molecule's shapes, conformers and spins. It sought the path from random guesses with the bonds half made, and by drawing the free molecules together, and followed each saddle down on both sides. Isomers of one complex are taken to interconvert freely.", "structures": "The lowest few forms of each molecule and the lowest path's saddles were relaxed in ωB97X-D3(BJ), in def2-TZVP with def2-SVP on C and H. So were that path's intermediates, and the reactants' complex and the deepest one where the potential binds them by over 34 kJ/mol, in one whole spin. That functional also gave the harmonic vibrations (by finite differences), the dipoles, the Mayer bond orders and the Hirshfeld charges, whose free atoms are spherical, spin-restricted Hartree–Fock ones.", "energies": "Single points on those structures in def2-TZVPD, with no counterpoise correction. ωB97M-V is the main method, and each molecule has the spin that is lowest in it. Open shells are unrestricted, and so is a singlet saddle, pair's complex or molecule with a partly filled d shell, where ωB97X-D3(BJ) finds that lower. Those states were tested for stability only in that functional, from which the others start. The d⁰ molecules of Cr, Ru and Os were tested too, unless a doubt says otherwise, but are taken as open shells only where all four functionals prefer that by 8 kJ/mol or more, since exact exchange favours it. Other singlet molecules are restricted and untested. r²SCAN has no exact exchange, and usually puts barriers too low. Spin–orbit coupling is left out, but for the levels of free O, OH and halogen atoms, which are from separate first-order PBE0 runs in our DFT code.", "thermal_terms": "Ideal gases at 1 bar, of rigid rotors with unscaled harmonic vibrations, each in one conformer. The entropy of modes under about 100 cm⁻¹ is damped by Grimme's formula. All the methods share these terms.", "rates": "Transition-state theory from the free reactants over each saddle, with Eckart's tunnelling. That is in series with their meeting, as hard spheres 5 Å across, and with the products' parting, by detailed balance with such a meeting (or for a single product, with its falling apart at kT/h). They're forward rates, in the limit of high pressure, with any complex in a steady state. An error of 10 kJ/mol changes one eightfold at 300 °C. The shared entropies' error can be tenfold too, and isn't in the spread."}, "known_errors": ["Against measurements on small molecules, ωB97M-V missed three of our five marks. Its reaction enthalpies are off by 7 kJ/mol on average (8%) in 27 cases with no transition metal, which passed, and by 20 (24%) in 14 with one, which missed. Its 16 rates of abstraction are off threefold on average, which passed. Its 12 other rates are off twentyfold, and their changes between like cases by 106%, which missed. The worst are its only two of transition metals: Ti(NMe2)4 with NH3 is ten million times too slow, for no known reason, and Fe(CO)4 with H2, which changes spin, 20,000 times too fast. Its 20 activation energies are off by 7 kJ/mol (42%), which missed. In that order CCSD(T), which lacks that Ti case, is off by 6%, 16%, elevenfold, eightfold and 21%. Four more cases have no calculated rate. Nearly all the rates are of silanes and germanes, and none is of Mo, W, Ru, Rh or Ir, nor of an exchange between centres, a silylation, an addition to an oxo or a transfer of O.", "In 47 random cases with a rate, most of them small, a separate search from other random starts gave one over ten times higher in 1 (2%), by 300,000 times, and over ten times lower in 2.", "DFT refines only the potential's lowest saddle for a stage, unless that fails. "], "molecules": {"WH2Cp2": {"spin": "singlet", "reacting_bonds": ["W–H 1.70 Å, order 0.90"], "charges_e": ["W +0.17"], "dipole_D": 1.55, "symmetry_number": 2}, "BCl3": {"spin": "singlet", "reacting_bonds": ["B–Cl 1.74 Å, order 1.33"], "charges_e": ["B +0.16"], "dipole_D": 0.0, "symmetry_number": 6}, "WHCp2Cl": {"spin": "singlet", "reacting_bonds": ["W–Cl 2.45 Å, order 0.83"], "charges_e": ["W +0.27"], "dipole_D": 4.78, "symmetry_number": 1}, "BHCl2": {"spin": "singlet", "reacting_bonds": ["B–H 1.19 Å, order 0.98"], "charges_e": ["B +0.16"], "dipole_D": 0.52, "symmetry_number": 2}}, "reaction_enthalpy_at_298_K_kJ_mol": {"ωB97M-V": 7.6, "PW6B95-D3(BJ)": 3.6, "PBE0-D3(BJ)": 10.9, "r²SCAN-D4": 10.3, "range": "7.3 kJ/mol, 90% of their mean size", "signs": "agree"}, "of_which_zero_point_kJ_mol": 3.8, "reaction_entropy_at_298_K_J_mol_K": 11.9, "ωB97M-V_reaction_free_energy_at_1_bar_kJ_mol": {"100 °C": 3.3, "200 °C": 2.4, "300 °C": 1.5, "400 °C": 0.7}, "paths": [{"whole_spin": "singlet", "tries": 232, "path": "The lowest found. A lower one may exist.", "stages": [{"saddle_between": "the reactants' complex and the products' complex, by descents on the potential, whose saddle is like this one", "imaginary_mode_cm-1": "276i", "enthalpy_over_the_free_reactants_at_298_K_kJ_mol": {"ωB97M-V": 46.4, "PW6B95-D3(BJ)": 39.8, "PBE0-D3(BJ)": 41.9, "r²SCAN-D4": 47.3, "range": "7.5 kJ/mol, 17% of their mean size", "signs": "agree"}, "of_which_zero_point_kJ_mol": 7.9, "entropy_at_298_K_J_mol_K": -175.9, "parting": ["W–H 2.30 Å, order 0.19", "B–Cl 1.90 Å, order 0.93"], "forming": ["W–Cl 3.04 Å, order 0.31", "B–H 1.22 Å, order 0.75"], "charge_on_the_first_reactants_atoms_e": 0.51, "structure_Å": "W 0.00 0.00 0.00; C 2.04 -0.84 0.55; H 2.51 -1.69 0.06; C 1.27 -0.89 1.75; H 0.95 -1.81 2.24; C 0.88 0.42 2.12; H 0.27 0.68 2.98; C 1.39 1.33 1.13; H 1.31 2.42 1.17; C 2.13 0.55 0.18; H 2.73 0.94 -0.64; C -1.82 0.89 -1.15; H -2.74 1.20 -0.67; C -0.63 1.68 -1.32; H -0.54 2.74 -1.07; C 0.33 0.86 -2.00; H 1.30 1.19 -2.37; C -0.24 -0.44 -2.22; H 0.21 -1.29 -2.73; C -1.57 -0.39 -1.69; H -2.23 -1.25 -1.62; H -1.14 0.66 1.03; H -0.10 -2.29 -0.24; Cl -1.98 -1.86 1.37; B -0.91 -3.01 0.32; Cl 0.00 -4.18 1.39; Cl -1.93 -3.85 -0.95"}], "lowest_complexes_found": [{"what": "the products' complex", "enthalpy_over_the_free_reactants_at_298_K_kJ_mol": {"ωB97M-V": -49.0, "PW6B95-D3(BJ)": -50.2, "PBE0-D3(BJ)": -46.4, "r²SCAN-D4": -38.8, "range": "11.4 kJ/mol, 25% of their mean size", "signs": "agree"}, "entropy_at_298_K_J_mol_K": -161.0, "parting": ["W–H 4.74 Å, order 0.00", "B–Cl 2.00 Å, order 0.74"], "forming": ["W–Cl 2.48 Å, order 0.58", "B–H 1.19 Å, order 0.96"], "charge_on_the_first_reactants_atoms_e": 0.34}, {"what": "the reactants' complex", "enthalpy_over_the_free_reactants_at_298_K_kJ_mol": {"ωB97M-V": -41.6, "PW6B95-D3(BJ)": -41.0, "PBE0-D3(BJ)": -44.1, "r²SCAN-D4": -36.8, "range": "7.3 kJ/mol, 18% of their mean size", "signs": "agree"}, "entropy_at_298_K_J_mol_K": -158.7, "parting": ["W–H 1.81 Å, order 0.47", "B–Cl 1.82 Å, order 1.14"], "forming": ["W–Cl 3.74 Å, order 0.04", "B–H 1.32 Å, order 0.45"], "other_bonds_between_the_two": ["W–B 3.08 Å, order 0.18"], "charge_on_the_first_reactants_atoms_e": 0.4}]}], "rates": {"°C": [100, 200, 300, 400], "log10_rate_constant_cm3_per_molecule_and_s": {"ωB97M-V": [-22.2, -20.8, -19.8, -19.1], "PW6B95-D3(BJ)": [-21.3, -20.0, -19.2, -18.6], "PBE0-D3(BJ)": [-21.6, -20.3, -19.4, -18.8], "r²SCAN-D4": [-22.3, -20.9, -19.9, -19.2], "range": [1.0, 0.9, 0.7, 0.6]}, "ωB97M-V_log10_chance_per_collision": [-12.6, -11.2, -10.3, -9.6], "ωB97M-V_limited_at_300_°C_by": "a saddle", "ωB97M-V_tunnelling_factor_at_the_highest_saddle": [1.1, 1.0, 1.0, 1.0]}, "run_times": ["search over shapes, conformers and spins, with the learned potential OrbMol-v2, 4 runs (4 to 23 atoms): 9 to 280 s each on 4 vCPUs (AMD EPYC).", "ωB97X-D3(BJ) relaxations and vibrations, and single points in four functionals, in PySCF, 2 runs (23 atoms): 2,770 to 4,897 s each on 8 vCPUs (AMD EPYC, Intel Xeon).", "ωB97X-D3(BJ) relaxations and vibrations, and single points in four functionals, in PySCF, 2 runs (4 atoms): 44 to 66 s each on 4 vCPUs (AMD EPYC).", "search for a reaction's path, with the learned potential OrbMol-v2, 2 runs (27 atoms): 827 to 2,090 s each on 16 vCPUs (AMD EPYC, Intel Xeon).", "ωB97X-D3(BJ) saddle search and vibrations, and single points in four functionals, in PySCF (27 atoms): 3,478 s on 16 vCPUs (AMD EPYC).", "ωB97X-D3(BJ) relaxation of a complex, its vibrations, and single points in four functionals, in PySCF, 2 runs (27 atoms): 7,230 to 8,418 s each on 16 vCPUs (AMD EPYC, Intel Xeon)."]}